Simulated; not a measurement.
{"formula": "SrPd4In2", "space_group": "I4/mcm", "property": "Bader charges", "method": {"name": "r²SCAN, with Bader's analysis of the density", "program": "our DFT code", "known_error": "In our tests on over 100 crystals, our DFT code's and VASP's mean charges of an element differed by 0.01 e in the median, and by about 0.3 e at most, in perchlorates, where our DFT code's match a calculation with all the electrons."}, "notes": ["A Bader charge is not an oxidation state: in a salt it's usually smaller, and in an alloy it also counts how the atoms share the space.", "Our own script averages the atoms' charges, and gives any maximum of the density on a bond between two like atoms of a non-metal or metalloid to those atoms.", "Electrons between the atoms, as in an electride, count as an atom's unless the density has a maximum there."], "values": {"mean_charges_e": {"Sr": 1.41, "Pd": -0.6, "In": 0.51}, "mean_basin_volumes_Å3": {"Sr": 19.7, "Pd": 20.5, "In": 20.0}}, "structure": {"cell": {"a": 8.163, "c": 8.512}, "sites": [["Sr", "4a", 0, 0, 0.25], ["Pd", "16l", 0.1458, 0.6458, 0.1643], ["In", "8h", 0.3487, 0.8487, 0]], "relaxed_in": "r²SCAN", "starting_structure": "a guess, made by putting other elements into another crystal's structure, and relaxing or resizing it with learned potentials"}, "ground_state": {"method": "r²SCAN", "program": "our DFT code", "energy_above_hull_meV_per_atom": 6, "magnetic_order": "none"}, "run_times": {"this_property": ["Our DFT code, r²SCAN single point with Bader charges (14 atoms, 7×7×7 k-mesh): 34 s on 4 vCPUs (AMD EPYC)."]}}